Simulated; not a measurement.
{"formula": "URh6Pb", "space_group": "P4/mmm", "property": "orbital make-up of the electronic states", "method": {"name": "r²SCAN, with Löwdin's projections of the states", "program": "our DFT code", "known_error": "In our tests on 61 crystals, our DFT code and VASP agreed within 0.05 eV on a centre and 1 point on a share nine times in ten, but another choice of orbitals often changes a share by 10 to 60% of itself, and typically moves a centre by 0.1 eV, or by 0.3 for an early metal's d and 0.7 for a metal's p."}, "notes": ["Our DFT code projects the states on free atoms' orbitals, made orthogonal by Löwdin's method, and our own script averages over energy, so counts and shares are approximate.", "A shell's centre is the mean energy of the middle 80% of its filled states, over all its element's atoms, and its marks are the means around their 10% and 90% points. Its count includes its share of the bonds, so a formally empty shell has one too.", "Energies are from the Fermi level, and states are counted down to −12 eV, or −17 for U 6d, Pb 6s and Pb 6p. A shell may have gaps between its marks, so its centre is a mean and needn't be a level. Weight in a distant band can pull a mark far out, and the centre too.", "In reality the 5f states of U are much changed by spin–orbit coupling and by correlation, which are left out, so their figures are only a rough guide.", "Densities of states are of both spins, and are converged to about 5%, except beside narrow peaks and in dips. Those at the Fermi level are averaged over about 0.1 eV, so beside a steep edge they take in its tail.", "The rest of the states lies in shells that aren't named, such as most elements' outer s, or in no orbital, as between the atoms. Most metals' empty p shells aren't projected on, so their neighbours' counts and shares take in part of that weight.", "The d shell of U is wide enough to take in part of the neighbours' states, so its weight in the filled states and at the Fermi level can be too high.", "These states are calculated without spin–orbit coupling, which would split Pb 6p.", "The remaining notes are on the crystal's structure and ground state.", "DFT can miss strong correlation in the 5f bands of uranium, so the real states at the Fermi level may be quite different."], "values": {"filled_shells": {"U 6d": {"electrons_per_atom": 3.2, "centre_eV": -3.49, "lower_mark_eV": -5.4, "upper_mark_eV": -1.1}, "U 5f": {"electrons_per_atom": 2.8, "centre_eV": -1.97, "lower_mark_eV": -4.1, "upper_mark_eV": -0.5}, "Rh 4d": {"electrons_per_atom": 8.2, "centre_eV": -2.69, "lower_mark_eV": -4.8, "upper_mark_eV": -0.9}, "Pb 6s": {"electrons_per_atom": 1.5, "centre_eV": -9.17, "lower_mark_eV": -10.5, "upper_mark_eV": -1.9}, "Pb 6p": {"electrons_per_atom": 2.4, "centre_eV": -4.17, "lower_mark_eV": -5.7, "upper_mark_eV": -1.5}}, "states_at_the_fermi_level_per_eV_per_atom": 0.78, "mean_states_per_eV_per_atom_in_ranges_from_the_fermi_level": {"−1.5 to 0 eV": 1.16, "−0.3 to 0 eV": 0.7, "0 to 0.3 eV": 0.98, "0 to 1.5 eV": 1.48}, "shares_at_the_fermi_level_percent": {"Rh 4d": 68, "U 5f": 15, "Pb 6p": 4, "U 6d": 4, "Pb 6s": 1, "the rest": 9}, "states_at_the_fermi_level_per_eV_per_atom_of_its_element": {"U 6d": 0.23, "U 5f": 0.93, "Rh 4d": 0.71, "Pb 6s": 0.051, "Pb 6p": 0.24}}, "structure": {"cell": {"a": 3.999, "c": 7.953}, "sites": [["U", "1a", 0, 0, 0], ["Rh", "1c", 0.5, 0.5, 0], ["Rh", "1d", 0.5, 0.5, 0.5], ["Rh", "4i", 0, 0.5, 0.2397], ["Pb", "1b", 0, 0, 0.5]], "relaxed_in": "r²SCAN", "starting_structure": "a guess, made by putting other elements into another crystal's structure, and relaxing or resizing it with learned potentials"}, "ground_state": {"method": "r²SCAN", "program": "our DFT code", "energy_above_hull_meV_per_atom": 0, "magnetic_order": "none"}, "notes_on_the_results": {"notes": ["Within 1.5 eV of the Fermi level the density of states, per eV and atom and averaged over about 0.1 eV, is highest (3.45) at +1.00 eV. It stays above half of that from +0.78 to +1.23 eV. Within 1.5 eV of the Fermi level it is lowest (0.47) at the upper end of that range."]}, "run_times": {"this_property": ["Our DFT code, r²SCAN single point with density of states (8 atoms, 405 k-points, 2,601-point k-mesh for the density of states): 10 s on 16 vCPUs (AMD EPYC)."]}}